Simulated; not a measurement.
{"material": "amorphous As₅₀Te₅₀", "family": "chalcogenide glasses", "design": {"Ge": 0, "As": 50, "Sb": 0, "Si": 0, "Ga": 0, "chalcogens": {"Te": 100}}, "nominal_atomic_percent": {"As": 50, "Te": 50.0}, "method": "One small cell of this glass, which a learned potential quenched from the melt. r²SCAN-D3 in the DFT code relaxed the atoms without spin, in a cell whose volume the potential had set, and HSE06 was run on the result. A gap lies between a cell's highest filled and lowest empty levels at Γ. The gap without tail states leaves about four orbitals per hundred atoms out of each band. The formation energy is from the elements' crystals, with no correction. The quench is many orders of magnitude faster than any real melt's, and the glass has no hydrogen or pores, so a deposited film may be denser or lighter. This composition may crystallise or unmix when it is really melted. In tests r²SCAN-D3 lowered the potential's resting cells by 20 to 75 meV/atom, so the potential's structures are approximate.", "check_against_measurements": "None of these values has been checked against measurements.", "atoms_in_the_cell": {"As": 40, "Te": 40}, "shows_crystalline_order": false, "formation_energy_ev_per_atom": 0.11, "r2scan_gap_ev": 0.485, "r2scan_gap_without_tail_states_ev": 1.063, "hse06_gap_ev": 0.704, "hse06_gap_without_tail_states_ev": 1.384, "relaxation": {"converged": true, "steps": 20, "energy_change_ev": -2.304, "largest_force_left_ev_per_angstrom": 0.056}, "structure_from_the_learned_potential": {"cubic_cell_side_angstrom": 13.614, "positions_angstrom": {"As": [[0.389, 7.451, 7.096], [9.873, 4.276, 6.195], [0.117, 10.24, 4.3], [6.451, 2.571, 6.212], [8.248, 10.142, 12.064], [4.863, 2.735, 4.27], [7.068, 6.255, 4.645], [12.379, 9.018, 6.005], [6.5, 10.851, 2.576], [8.242, 12.08, 1.269], [0.844, 7.407, 11.366], [10.976, 7.99, 11.56], [1.839, 8.642, 3.424], [4.718, 12.152, 6.523], [4.613, 6.501, 4.253], [12.063, 12.58, 1.224], [12.064, 6.412, 8.302], [2.833, 10.288, 1.77], [8.688, 3.569, 13.442], [7.285, 4.386, 3.014], [9.145, 5.004, 9.635], [10.26, 11.522, 2.624], [7.842, 0.795, 2.055], [4.482, 13.046, 10.34], [8.504, 7.81, 11.263], [11.508, 8.677, 9.24], [11.155, 2.108, 2.794], [6.998, 0.915, 12.425], [8.386, 2.931, 4.741], [6.641, 4.865, 12.852], [13.312, 5.476, 10.252], [2.047, 12.063, 12.304], [10.714, 10.301, 12.463], [12.338, 5.704, 3.622], [8.097, 11.037, 9.727], [9.403, 2.928, 8.259], [9.408, 0.789, 3.978], [6.648, 5.003, 6.791], [1.721, 4.809, 8.979], [0.384, 1.785, 11.564]], "Te": [[10.542, 9.249, 1.311], [3.921, 8.976, 5.0], [4.604, 9.054, 11.712], [0.903, 5.733, 5.159], [10.516, 12.11, 9.661], [6.692, 0.788, 9.799], [7.406, 12.52, 6.48], [13.47, 4.226, 0.263], [4.562, 7.683, 0.57], [5.229, 2.692, 13.352], [13.478, 13.348, 6.93], [11.971, 2.559, 8.666], [0.401, 9.448, 9.764], [6.587, 4.685, 10.231], [4.081, 5.46, 6.598], [7.056, 8.4, 1.567], [2.534, 2.779, 10.401], [0.287, 12.92, 10.54], [3.161, 6.724, 10.346], [9.47, 5.161, 1.796], [1.725, 0.709, 0.024], [1.475, 11.172, 6.364], [8.347, 8.594, 8.729], [1.387, 3.19, 2.488], [7.866, 10.353, 4.811], [0.774, 10.225, 0.144], [10.536, 4.282, 11.753], [2.481, 12.601, 2.942], [12.077, 2.909, 5.843], [10.816, 1.1, 0.322], [5.559, 12.291, 12.764], [4.603, 10.848, 8.876], [2.537, 1.885, 5.269], [3.692, 0.743, 7.576], [13.252, 6.765, 1.343], [5.529, 0.345, 3.269], [13.025, 0.296, 3.267], [10.725, 7.584, 4.571], [10.805, 12.458, 6.902], [3.537, 4.826, 1.909]]}}, "structure_relaxed_by_dft": {"cubic_cell_side_angstrom": 13.614, "positions_angstrom": {"As": [[0.452, 7.544, 6.929], [9.784, 4.356, 6.196], [0.403, 10.443, 4.205], [6.443, 2.659, 6.253], [8.24, 10.046, 11.928], [4.865, 2.711, 4.262], [6.856, 6.317, 4.55], [12.622, 9.27, 5.897], [6.745, 10.87, 2.634], [8.496, 11.979, 1.282], [0.793, 7.124, 11.385], [10.964, 7.81, 11.364], [2.006, 8.905, 3.063], [4.758, 12.232, 6.677], [4.329, 6.304, 4.602], [12.186, 12.64, 1.293], [12.107, 6.516, 8.091], [3.135, 10.689, 1.687], [8.452, 3.463, 13.317], [7.081, 4.461, 2.929], [8.905, 4.82, 9.488], [10.46, 11.443, 2.63], [8.311, 0.756, 1.869], [4.721, 13.047, 10.486], [8.442, 7.686, 11.056], [11.567, 8.728, 9.13], [11.325, 2.085, 3.157], [6.766, 0.742, 12.873], [8.273, 3.025, 4.677], [6.408, 4.721, 12.621], [13.187, 5.396, 10.008], [1.965, 12.409, 12.176], [10.721, 10.046, 12.426], [12.251, 5.886, 3.508], [8.149, 10.906, 9.568], [9.269, 2.877, 8.023], [9.406, 0.87, 4.13], [6.729, 5.112, 6.776], [1.033, 4.076, 8.491], [0.197, 1.963, 11.726]], "Te": [[10.682, 9.123, 1.384], [4.045, 8.912, 4.679], [4.719, 8.563, 11.608], [0.931, 6.113, 4.801], [10.556, 12.0, 9.613], [7.325, 0.089, 10.349], [7.478, 12.635, 6.508], [13.111, 4.145, 0.343], [4.698, 7.911, 0.777], [4.866, 2.657, 13.23], [0.149, 13.231, 7.223], [12.373, 2.603, 8.462], [0.422, 9.333, 10.01], [6.485, 4.05, 10.101], [4.389, 6.15, 7.265], [7.342, 8.542, 1.521], [2.317, 2.825, 10.388], [13.27, 13.063, 11.074], [3.3, 6.364, 10.82], [9.247, 5.184, 1.578], [1.655, 0.9, 0.188], [1.677, 11.021, 6.421], [8.332, 8.342, 8.538], [1.388, 3.494, 2.256], [7.72, 10.291, 5.086], [1.162, 10.413, 0.036], [10.321, 3.767, 11.51], [2.679, 13.135, 2.926], [12.124, 3.196, 5.68], [10.682, 1.089, 0.552], [5.106, 12.252, 12.982], [4.553, 10.893, 8.98], [2.672, 2.21, 5.583], [3.658, 0.787, 7.754], [12.86, 6.818, 1.091], [5.384, 0.168, 3.483], [12.889, 0.032, 3.705], [10.847, 7.782, 4.648], [11.059, 12.591, 6.893], [3.391, 5.199, 1.322]]}}, "run_times": ["a learned potential's quench at 0.5 K/ps in LAMMPS, 4 melts to a run, 4 runs (400 atoms): 4,747 to 6,310 s each on 4 vCPUs (AMD EPYC).", "a learned potential's quench of 6 small cells in LAMMPS (80 atoms): 251 s on 4 vCPUs (AMD EPYC).", "r²SCAN-D3 relaxation, 6 runs (80 atoms): 173 to 575 s each on 16 vCPUs (AMD EPYC, Intel Xeon).", "r²SCAN-D3 single point, 6 runs (80 atoms): 10 to 38 s each on 16 vCPUs (AMD EPYC, Intel Xeon).", "HSE06 single point, 6 runs (80 atoms): 27 to 100 s each on 16 vCPUs (AMD EPYC, Intel Xeon)."]}